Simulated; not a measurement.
{"formula": "BaNiAl", "space_group": "P2_13", "property": "plasma frequency and Fermi velocity", "method": {"name": "r²SCAN", "program": "The DFT code and BoltzTraP2 26.3.1", "known_error": "In our tests on 28 metals, its plasma frequencies missed the measured ones by 13% in the median and were mostly too high, most of all in the magnets Fe and FeSn, at 1.7 and 2.6 times the measured."}, "notes": ["BoltzTraP2 interpolated the bands from 48 irreducible k-points. The sums over the Fermi surface are at 300 K, without spin–orbit coupling. The plasma frequency is Drude's, unscreened. All electrons are taken to have one mean free path λ, which isn't calculated. Correlations that make electrons heavier are left out."], "values": {"plasma_frequency_eV": 2.77, "rms_fermi_velocity_1e5_m_per_s": 3.28, "resistivity_times_mean_free_path_1e-16_ohm_m2": 22.5}, "structure": {"cell": {"a": 6.729}, "sites": [["Ba", "4a", 0.3395, 0.3395, 0.3395], ["Ni", "4a", 0.092, 0.092, 0.092], ["Al", "4a", 0.6472, 0.6472, 0.6472]], "relaxed_in": "r²SCAN", "starting_structure": "a guess, made by putting other elements into a structure that a learned potential had relaxed, and scaling its cell"}, "ground_state": {"method": "r²SCAN", "program": "dft", "energy_above_hull_meV_per_atom": 233, "magnetic_order": "none"}, "notes_on_the_results": {"notes": ["On their own k-mesh, these sums have 0.69 states per eV and atom at the Fermi level."]}, "run_times": {"this_property": ["r²SCAN single point with band energies, 2 runs (12 atoms, 128 k-points): 13 s (bands at 22 k-points) and 21 s (bands at 48 k-points) on 4 vCPUs (AMD EPYC).", "r²SCAN single point with band energies (12 atoms, 128 k-points, bands at 320 k-points): 29 s on 16 vCPUs (AMD EPYC).", "BoltzTraP2, band interpolation and Boltzmann transport, 2 runs (12 atoms, 6 bands): 2 s (22 irreducible k-points) and 2 s (48 irreducible k-points) on 4 vCPUs (AMD EPYC).", "Together these used 10 vCPU-minutes."]}}